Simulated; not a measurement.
{"material": "amorphous Mg₅₃Si₄₇ oxynitride with 11% N", "family": "silicate, aluminate and oxynitride glasses", "design": {"Al": 0, "Mg": 53, "Sr": 0, "La": 0, "Y": 0, "Sc": 0, "Ta": 0, "Ti": 0, "nitrogen": 11}, "nominal_atomic_percent": {"Mg": 22.14, "Si": 19.64, "O": 51.81, "N": 6.4}, "method": "One small cell of this glass, which a learned potential quenched from the melt. r²SCAN in the DFT code relaxed the atoms without spin, in a cell whose volume the potential had set, and HSE06 was run on the result. A gap lies between a cell's highest filled and lowest empty levels at Γ, so tail and defect states count. The formation energy is from the elements' crystals and O₂ and N₂ molecules, with no correction. The quench is many orders of magnitude faster than any real melt's, and the glass has no hydrogen or pores, so a deposited film may be denser or lighter. This composition may crystallise, unmix or lose nitrogen when it is really melted.", "check_against_measurements": "None of these values has been checked against measurements.", "atoms_in_the_cell": {"Mg": 17, "N": 4, "O": 41, "Si": 15}, "shows_crystalline_order": false, "formation_energy_ev_per_atom": -2.74, "r2scan_gap_ev": 3.689, "hse06_gap_ev": 4.61, "relaxation": {"converged": true, "steps": 9, "energy_change_ev": -0.15, "largest_force_left_ev_per_angstrom": 0.044}, "structure_from_the_learned_potential": {"cubic_cell_side_angstrom": 9.797, "positions_angstrom": {"Mg": [[3.947, 9.099, 0.27], [5.571, 0.74, 5.213], [6.0, 0.135, 2.312], [8.632, 7.269, 9.095], [1.361, 2.439, 6.278], [1.786, 8.02, 8.012], [4.304, 3.54, 7.25], [0.431, 7.478, 5.229], [1.334, 1.541, 9.075], [7.266, 2.624, 7.513], [0.976, 2.761, 1.979], [3.297, 6.024, 5.533], [8.528, 7.655, 2.358], [3.037, 8.735, 5.06], [7.76, 4.838, 2.409], [9.155, 3.821, 4.725], [6.662, 9.559, 9.088]], "N": [[6.602, 6.665, 2.935], [5.225, 5.605, 0.409], [5.439, 1.911, 3.472], [2.737, 2.698, 3.026]], "O": [[2.98, 4.939, 8.691], [7.807, 6.402, 0.847], [0.382, 5.546, 8.445], [0.215, 1.996, 4.531], [3.361, 7.418, 9.161], [8.914, 9.501, 5.491], [0.008, 4.366, 2.81], [5.693, 8.281, 0.928], [0.334, 1.237, 0.967], [2.144, 7.399, 6.212], [4.67, 4.376, 4.305], [8.948, 9.774, 2.961], [2.501, 9.736, 8.693], [4.045, 0.521, 1.781], [0.498, 1.057, 7.351], [7.122, 3.68, 1.078], [9.594, 8.328, 7.681], [1.456, 5.781, 1.058], [6.814, 7.799, 8.212], [6.169, 9.064, 4.099], [1.223, 3.365, 0.052], [9.646, 5.63, 5.708], [2.644, 3.931, 5.66], [3.978, 0.167, 6.235], [9.137, 3.461, 6.884], [7.719, 5.557, 7.58], [4.284, 7.336, 4.491], [7.337, 3.904, 4.119], [0.273, 6.932, 3.244], [2.974, 2.163, 7.627], [7.414, 0.603, 0.951], [7.733, 0.68, 7.667], [6.612, 6.927, 5.631], [4.943, 0.47, 8.676], [5.882, 2.659, 5.973], [1.376, 9.338, 4.359], [5.787, 3.441, 8.56], [9.224, 8.558, 0.698], [4.521, 3.046, 1.067], [2.374, 5.369, 3.564], [4.969, 5.964, 7.455]], "Si": [[6.223, 6.765, 1.261], [4.171, 6.068, 8.963], [8.942, 0.234, 1.29], [0.037, 0.4, 4.297], [9.227, 5.065, 7.142], [5.883, 7.463, 4.241], [6.512, 6.621, 7.191], [9.108, 9.796, 7.121], [1.519, 4.872, 9.488], [5.904, 3.243, 4.392], [3.652, 0.678, 7.758], [5.739, 3.865, 0.339], [4.15, 2.05, 2.322], [1.031, 5.658, 2.648], [3.075, 3.93, 4.057]]}}, "structure_relaxed_by_dft": {"cubic_cell_side_angstrom": 9.797, "positions_angstrom": {"Mg": [[3.947, 9.109, 0.273], [5.504, 0.736, 5.192], [6.01, 0.152, 2.33], [8.574, 7.292, 9.0], [1.743, 2.122, 5.989], [1.778, 8.044, 8.005], [4.325, 3.524, 7.267], [0.48, 7.355, 5.284], [1.293, 1.601, 8.998], [7.212, 2.588, 7.57], [0.988, 2.714, 2.037], [3.448, 6.003, 5.708], [8.58, 7.631, 2.275], [2.992, 8.657, 5.056], [7.769, 4.82, 2.453], [9.184, 3.748, 4.79], [6.651, 9.579, 9.158]], "N": [[6.638, 6.668, 2.916], [5.24, 5.628, 0.397], [5.469, 1.917, 3.463], [2.766, 2.687, 3.082]], "O": [[2.982, 4.956, 8.705], [7.813, 6.431, 0.796], [0.375, 5.503, 8.445], [0.292, 1.973, 4.408], [3.37, 7.448, 9.141], [8.661, 9.766, 5.489], [0.025, 4.348, 2.808], [5.722, 8.312, 0.927], [0.34, 1.237, 0.952], [2.187, 7.321, 6.263], [4.745, 4.404, 4.247], [8.966, 9.705, 2.922], [2.47, 9.756, 8.698], [4.044, 0.532, 1.777], [0.563, 1.093, 7.202], [7.095, 3.7, 1.117], [9.592, 8.359, 7.531], [1.451, 5.782, 1.06], [6.736, 7.881, 8.179], [6.102, 9.052, 4.097], [1.263, 3.358, 0.081], [9.659, 5.543, 5.749], [2.771, 3.927, 5.665], [3.825, 0.225, 6.182], [8.894, 3.457, 6.942], [7.747, 5.706, 7.652], [4.288, 7.292, 4.512], [7.378, 3.885, 4.171], [0.286, 6.913, 3.251], [2.999, 2.17, 7.641], [7.398, 0.662, 0.999], [7.833, 0.719, 7.86], [6.624, 6.917, 5.616], [4.944, 0.449, 8.618], [5.843, 2.644, 5.985], [1.218, 9.255, 4.567], [5.772, 3.461, 8.589], [9.173, 8.601, 0.593], [4.503, 3.057, 1.07], [2.383, 5.374, 3.57], [4.94, 5.974, 7.42]], "Si": [[6.249, 6.784, 1.241], [4.167, 6.087, 8.979], [8.929, 0.255, 1.257], [9.727, 0.383, 4.309], [9.161, 5.018, 7.179], [5.882, 7.443, 4.222], [6.491, 6.674, 7.187], [9.103, 0.082, 7.085], [1.517, 4.859, 9.497], [5.934, 3.235, 4.403], [3.626, 0.671, 7.759], [5.727, 3.889, 0.37], [4.169, 2.056, 2.331], [1.041, 5.631, 2.657], [3.146, 3.978, 4.04]]}}, "run_times": ["a learned potential's quench at 7 K/ps in LAMMPS, 4 melts to a run, 4 runs (402 atoms): 3,994 to 4,113 s each on 4 vCPUs (AMD EPYC).", "a learned potential's quench of 6 small cells in LAMMPS (81 atoms): 332 s on 4 vCPUs (AMD EPYC).", "r²SCAN relaxation, 6 runs (77 to 81 atoms): 27 to 73 s each on 16 vCPUs (AMD EPYC, Intel Xeon).", "r²SCAN single point, 6 runs (77 to 81 atoms): 6 to 9 s each on 16 vCPUs (AMD EPYC, Intel Xeon).", "HSE06 single point, 6 runs (77 to 81 atoms): 14 to 50 s each on 16 vCPUs (AMD EPYC, Intel Xeon)."]}